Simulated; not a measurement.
{"reaction": "Mo(MeCp)(CO)2(NO) + Si(NH2)4 → Mo(NH2)(CO)2(NO) + Si(NH2)3(cyclo[C(CH3)CHCHCHCH])", "site": "Si(NH2)4 stands for an amino group. The surface is silicon nitride.", "what": "Exchange. It breaks Mo–C and Si–N, and makes Mo–N and Si–C.", "abbreviations": {"MeCp": "methylcyclopentadienyl, C6H7"}, "about": "In area-selective deposition, unwanted growth often starts at a few sites or flaws of the surface that should stay bare. This is one first reaction at such a site, of a precursor, a fragment of one, an inhibitor, a co-reactant or a by-product. The second reactant is a small molecule that stands for one site of a surface, and its other groups only cap the bonds that would go on into the solid. It's free in the gas, so it lacks the solid's stiffness, crowding and neighbouring sites, and a cap that bends round and binds can set a value or a trend. Each molecule is taken as a monomer, though some dimerise, as many of Al's do. The entropies and rates are those of two free molecules, so they don't give a chance of sticking to a surface. The reaction was listed by rule, so the same pair may react faster in another way, and its molecules may never have been made. A complex may be held by a cap, and needn't be the lowest. Formulas show which atoms were joined at the start, and no multiple bonds.", "method": {"program": "PySCF 2.15.1, in Gaussian basis sets with density fitting. Elements beyond Kr have scalar-relativistic core potentials, and lighter ones no relativity.", "search": "The learned potential OrbMol-v2 searched each molecule's shapes, conformers and spins. It sought the path from random guesses with the bonds half made, and by drawing the free molecules together, and followed each saddle down on both sides. Isomers of one complex are taken to interconvert freely.", "structures": "The lowest few forms of each molecule and the lowest path's saddles were relaxed in ωB97X-D3(BJ), in def2-TZVP with def2-SVP on C and H. So were that path's intermediates, and the reactants' complex and the deepest one where the potential binds them by over 34 kJ/mol, in one whole spin. That functional also gave the harmonic vibrations (by finite differences), the dipoles, the Mayer bond orders and the Hirshfeld charges, whose free atoms are spherical, spin-restricted Hartree–Fock ones.", "energies": "Single points on those structures in def2-TZVPD, with no counterpoise correction. ωB97M-V is the main method, and each molecule has the spin that is lowest in it. Open shells are unrestricted, and so is a singlet saddle, pair's complex or molecule with a partly filled d shell, where ωB97X-D3(BJ) finds that lower. Those states were tested for stability only in that functional, from which the others start. The d⁰ molecules of Cr, Ru and Os were tested too, unless a doubt says otherwise, but are taken as open shells only where all four functionals prefer that by 8 kJ/mol or more, since exact exchange favours it. Other singlet molecules are restricted and untested. r²SCAN has no exact exchange, and usually puts barriers too low. Spin–orbit coupling is left out, but for the levels of free O, OH and halogen atoms, which are from separate first-order PBE0 runs in our DFT code.", "thermal_terms": "Ideal gases at 1 bar, of rigid rotors with unscaled harmonic vibrations, each in one conformer. The entropy of modes under about 100 cm⁻¹ is damped by Grimme's formula. All the methods share these terms.", "rates": "Transition-state theory from the free reactants over each saddle, with Eckart's tunnelling. That is in series with their meeting, as hard spheres 5 Å across, and with the products' parting, by detailed balance with such a meeting (or for a single product, with its falling apart at kT/h). They're forward rates, in the limit of high pressure, with any complex in a steady state. An error of 10 kJ/mol changes one eightfold at 300 °C. The shared entropies' error can be tenfold too, and isn't in the spread."}, "known_errors": ["Against measurements on small molecules, ωB97M-V missed three of our five marks. Its reaction enthalpies are off by 7 kJ/mol on average (8%) in 27 cases with no transition metal, which passed, and by 20 (24%) in 14 with one, which missed. Its 16 rates of abstraction are off threefold on average, which passed. Its 12 other rates are off twentyfold, and their changes between like cases by 106%, which missed. The worst are its only two of transition metals: Ti(NMe2)4 with NH3 is ten million times too slow, for no known reason, and Fe(CO)4 with H2, which changes spin, 20,000 times too fast. Its 20 activation energies are off by 7 kJ/mol (42%), which missed. In that order CCSD(T), which lacks that Ti case, is off by 6%, 16%, elevenfold, eightfold and 21%. Four more cases have no calculated rate. Nearly all the rates are of silanes and germanes, and none is of Mo, W, Ru, Rh or Ir, nor of an exchange between centres, a silylation, an addition to an oxo or a transfer of O.", "In 47 random cases with a rate, most of them small, a separate search from other random starts gave one over ten times higher in 1 (2%), by 300,000 times, and over ten times lower in 2.", "DFT refines only the potential's lowest saddle for a stage, unless that fails. ", "No site's model was checked against a measurement on a surface. So a small difference between two sites may be chance."], "molecules": {"Mo(MeCp)(CO)2(NO)": {"spin": "singlet", "reacting_bonds": ["Mo–C 2.33 Å, order 0.40; summed over that group's 5 donor atoms, 1.75"], "charges_e": ["Mo +0.35"], "dipole_D": 3.97, "symmetry_number": 1}, "Si(NH2)4": {"spin": "singlet", "reacting_bonds": ["Si–N 1.72 Å, order 1.18"], "charges_e": ["Si +0.46"], "dipole_D": 0.01, "symmetry_number": 4}, "Mo(NH2)(CO)2(NO)": {"spin": "singlet", "reacting_bonds": ["Mo–N 1.99 Å, order 0.86"], "charges_e": ["Mo +0.50"], "dipole_D": 3.03, "symmetry_number": 1}, "Si(NH2)3(cyclo[C(CH3)CHCHCHCH])": {"spin": "singlet", "reacting_bonds": ["Si–C 1.92 Å, order 0.86"], "charges_e": ["Si +0.45"], "dipole_D": 1.09, "symmetry_number": 1}}, "reaction_enthalpy_at_298_K_kJ_mol": {"ωB97M-V": 275.3, "PW6B95-D3(BJ)": 274.6, "PBE0-D3(BJ)": 263.7, "r²SCAN-D4": 257.8, "range": "17.5 kJ/mol, 7% of their mean size", "signs": "agree"}, "of_which_zero_point_kJ_mol": -8.4, "reaction_entropy_at_298_K_J_mol_K": 45.9, "ωB97M-V_reaction_free_energy_at_1_bar_kJ_mol": {"100 °C": 258.2, "200 °C": 253.5, "300 °C": 248.8, "400 °C": 244.1}, "paths": [{"whole_spin": "singlet", "tries": 124, "path": "The lowest found. A lower one may exist.", "stages": [{"saddle_between": "the reactants' complex and an intermediate with both the old and the new bonds, by descents on the potential, whose saddle is like this one", "imaginary_mode_cm-1": "110i", "enthalpy_over_the_free_reactants_at_298_K_kJ_mol": {"ωB97M-V": 154.7, "PW6B95-D3(BJ)": 151.1, "PBE0-D3(BJ)": 144.8, "r²SCAN-D4": 144.9, "range": "9.9 kJ/mol, 7% of their mean size", "signs": "agree"}, "of_which_zero_point_kJ_mol": 13.3, "entropy_at_298_K_J_mol_K": -224.4, "parting": ["Mo–C 2.50 Å, order 0.36; summed over that group's 5 donor atoms, 0.60", "Si–N 1.91 Å, order 0.83"], "forming": ["Mo–N 2.19 Å, order 0.54", "Si–C 2.09 Å, order 0.72"], "other_bonds_between_the_two": ["Mo–N 2.26 Å, order 0.45"], "charge_on_the_first_reactants_atoms_e": 0.02, "structure_Å": "Mo 0.00 0.00 0.00; C -4.31 1.36 -1.13; H -4.35 0.59 -1.92; H -5.02 1.05 -0.34; H -4.65 2.31 -1.55; C -2.89 1.49 -0.54; C -2.49 0.20 0.12; H -2.67 -0.78 -0.33; C -2.21 0.41 1.45; H -2.00 -0.36 2.20; C -2.44 1.82 1.75; H -2.29 2.29 2.72; C -2.87 2.44 0.61; H -3.14 3.49 0.51; C -0.11 -2.02 -0.04; O -0.16 -3.16 -0.05; C 1.86 -0.10 -0.71; O 2.94 -0.17 -1.09; N 0.65 -0.08 1.66; O 1.10 -0.15 2.73; N -0.25 2.15 -0.37; H -0.67 2.61 0.42; H 0.62 2.62 -0.57; Si -1.38 1.98 -1.90; N -0.77 0.26 -2.11; H -0.05 0.25 -2.83; H -1.49 -0.37 -2.42; N -2.57 2.26 -3.17; H -2.30 2.64 -4.06; H -3.48 1.86 -3.21; N -0.23 3.01 -2.76; H -0.46 3.45 -3.63; H 0.55 3.47 -2.33"}, {"saddle_between": "an intermediate with both the old and the new bonds and the products' complex, by descents on the potential, whose saddle is like this one", "imaginary_mode_cm-1": "53i", "enthalpy_over_the_free_reactants_at_298_K_kJ_mol": {"ωB97M-V": 143.7, "PW6B95-D3(BJ)": 146.9, "PBE0-D3(BJ)": 136.9, "r²SCAN-D4": 131.9, "range": "15.0 kJ/mol, 11% of their mean size", "signs": "agree"}, "of_which_zero_point_kJ_mol": 5.1, "entropy_at_298_K_J_mol_K": -206.3, "parting": ["Mo–C 2.44 Å, order 0.42; summed over that group's 5 donor atoms, 0.80", "Si–N 2.95 Å, order 0.09"], "forming": ["Mo–N 2.14 Å, order 0.72", "Si–C 1.90 Å, order 0.88"], "other_bonds_between_the_two": ["Mo–N 2.29 Å, order 0.40"], "charge_on_the_first_reactants_atoms_e": 0.03, "structure_Å": "Mo 0.00 0.00 0.00; C 2.00 1.63 3.92; H 2.70 0.78 4.02; H 2.56 2.56 4.09; H 1.25 1.53 4.71; C 1.31 1.63 2.54; C 0.21 2.65 2.51; H 0.40 3.73 2.56; C -1.00 2.06 2.42; H -1.97 2.56 2.40; C -0.81 0.61 2.32; H -1.61 -0.13 2.47; C 0.54 0.34 2.36; H 0.97 -0.64 2.60; C -2.00 0.00 -0.20; O -3.14 0.00 -0.32; C 0.17 -0.42 -1.96; O 0.25 -0.71 -3.06; N -0.01 -1.76 0.32; O -0.07 -2.92 0.50; N 2.67 3.25 0.18; H 1.83 3.55 -0.29; H 3.27 4.00 0.50; Si 2.56 1.83 1.12; N 2.25 0.43 0.04; H 2.57 0.64 -0.90; H 2.78 -0.39 0.35; N 4.13 1.69 1.82; H 4.96 1.81 1.27; H 4.32 1.24 2.70; N 0.05 2.10 -0.40; H 0.09 2.37 -1.39; H -0.68 2.68 0.00"}], "lowest_complexes_found": [{"what": "the reactants' complex", "enthalpy_over_the_free_reactants_at_298_K_kJ_mol": {"ωB97M-V": -23.6, "PW6B95-D3(BJ)": -22.9, "PBE0-D3(BJ)": -25.4, "r²SCAN-D4": -22.9, "range": "2.5 kJ/mol, 11% of their mean size", "signs": "agree"}, "entropy_at_298_K_J_mol_K": -162.1, "parting": ["Mo–C 2.32 Å, order 0.42; summed over that group's 5 donor atoms, 1.83", "Si–N 1.71 Å, order 1.20"], "forming": ["Mo–N 3.98 Å, order 0.02", "Si–C 4.58 Å, order 0.00"], "charge_on_the_first_reactants_atoms_e": 0.0}, {"what": "an intermediate with both the old and the new bonds", "enthalpy_over_the_free_reactants_at_298_K_kJ_mol": {"ωB97M-V": 126.0, "PW6B95-D3(BJ)": 126.2, "PBE0-D3(BJ)": 117.5, "r²SCAN-D4": 118.4, "range": "8.7 kJ/mol, 7% of their mean size", "signs": "agree"}, "entropy_at_298_K_J_mol_K": -217.6, "parting": ["Mo–C 2.48 Å, order 0.40; summed over that group's 5 donor atoms, 0.78", "Si–N 1.99 Å, order 0.73"], "forming": ["Mo–N 2.20 Å, order 0.52", "Si–C 1.95 Å, order 0.82"], "other_bonds_between_the_two": ["Mo–N 2.25 Å, order 0.47"], "charge_on_the_first_reactants_atoms_e": 0.06}]}], "rates": {"°C": [100, 200, 300, 400], "log10_rate_constant_cm3_per_molecule_and_s": {"ωB97M-V": [-45.8, -37.6, -32.4, -29.9], "PW6B95-D3(BJ)": [-45.7, -37.5, -32.3, -29.6], "PBE0-D3(BJ)": [-44.2, -36.3, -31.5, -29.1], "r²SCAN-D4": [-43.3, -35.6, -31.3, -29.1], "range": [2.5, 2.0, 1.1, 0.8]}, "ωB97M-V_log10_chance_per_collision": [-36.2, -28.0, -23.0, -20.4], "ωB97M-V_limited_at_300_°C_by": "the products' parting, so this is only a ceiling, and the need to line up can make the real rate far lower", "ωB97M-V_tunnelling_factor_at_the_highest_saddle": [1.0, 1.0, 1.0, 1.0]}, "doubts": ["Some of these results are doubtful; see the notes after them."], "notes_on_the_results": {"doubts": ["The highest saddle is also held by another of the model's groups (Mo–N 2.26 Å, order 0.45). Unless that is a neighbouring group of the site itself, a surface may not offer it, so the saddle may lie too low."]}, "run_times": ["search over shapes, conformers and spins, with the learned potential OrbMol-v2, 4 runs (10 to 23 atoms): 29 to 176 s each on 4 vCPUs (AMD EPYC, Intel Xeon).", "ωB97X-D3(BJ) relaxations and vibrations, and single points in four functionals, in PySCF (20 atoms): 6,483 s on 16 vCPUs (AMD EPYC).", "ωB97X-D3(BJ) relaxations and vibrations, and single points in four functionals, in PySCF, 3 runs (10 to 23 atoms): 249 to 2,328 s each on 8 vCPUs (AMD EPYC).", "search for a reaction's path, with the learned potential OrbMol-v2 (33 atoms): 3,121 s on 16 vCPUs (AMD EPYC).", "ωB97X-D3(BJ) saddle search and vibrations, and single points in four functionals, in PySCF, 2 runs (33 atoms): 7,284 to 7,363 s each on 32 vCPUs (AMD EPYC).", "ωB97X-D3(BJ) relaxation of a complex, its vibrations, and single points in four functionals, in PySCF, 2 runs (33 atoms): 6,976 to 7,888 s each on 32 vCPUs (AMD EPYC)."]}